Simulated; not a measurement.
{"formula": "RbPb2Cl5", "space_group": "P2_1/c", "property": "the gap and the moments in a hybrid functional", "method": {"name": "a hybrid functional, starting from the crystal as relaxed in r²SCAN+rVV10", "program": "dft", "settings": {"hybrid": "PBE0"}, "run_in": "PBE0", "as_run": ["The DFT code calculated the crystal as relaxed in r²SCAN+rVV10, with no atom moved, in PBE0, which has 25% exact exchange at every range, with the rest of exchange and correlation from PBE."], "in_general": "Bands and any moments are made self-consistent in the hybrid from the ground state's magnetic order, with atoms held and without spin–orbit coupling. The less a crystal screens, the more exact exchange it needs. In our tests against 125 nonmagnetic solids' measured gaps, HSE06 was mostly nearer where PBE0 gave under 5 eV, which averaged 0.5 too wide. PBE0 was nearer above. Beyond 6.5 eV both fell short. The DFT code gives the levels and the moments, and our own scripts find the band edges among them.", "caveats": ["Spin–orbit coupling, which is left out, may narrow this gap. In our tests on 186 insulators with lead, pooled over methods from PBE and r²SCAN to hybrids and G₀W₀, it took 0.3 eV off the gap in the median, and up to 1.4."]}, "notes": ["The DFT code calculated the crystal as relaxed in r²SCAN+rVV10, with no atom moved, in PBE0, which has 25% exact exchange at every range, with the rest of exchange and correlation from PBE."], "structure": {"cell": {"a": 8.969, "b": 7.933, "c": 12.452, "beta": 90.12}, "sites": [["Rb", "4e", 0.0097, 0.0602, 0.3322], ["Pb", "4e", 0.2485, 0.566, 0.4935], ["Pb", "4e", 0.4941, -0.0138, 0.6748], ["Cl", "4e", 0.0414, 0.1808, 0.0753], ["Cl", "4e", 0.2768, 0.152, 0.8102], ["Cl", "4e", 0.2712, 0.6859, 0.7212], ["Cl", "4e", 0.2825, 0.5418, 0.9985], ["Cl", "4e", 0.4569, 0.1676, 0.0966]], "relaxed_in": "r²SCAN+rVV10", "starting_structure": "a guess, made by putting other elements into another crystal's structure, and relaxing or resizing it with learned potentials"}, "values": {"band_gap_by_PBE0_in_eV": 5.29}, "notes_on_the_results": {"notes": ["Band gap (PBE0): 5.29 eV, indirect, from Γ to a point near k = (0.05, 0.42, 0.36). The least direct gap is 5.43 eV, at a point near k = (0.05, 0.24, 0.14). Spin–orbit coupling, which is left out, may narrow this gap. In our tests on 186 insulators with lead, pooled over methods from PBE and r²SCAN to hybrids and G₀W₀, it took 0.3 eV off the gap in the median, and up to 1.4. r²SCAN+rVV10's own gap is 4.02 eV, and its least direct gap is 4.16 eV. Here k is in the reciprocal axes of the conventional cell."]}, "run_times": {"this_calculation": ["PBE0 single point with band energies (32 atoms, 8 k-points, bands at 6 k-points): 69 s on 32 vCPUs (Intel Xeon)."]}}